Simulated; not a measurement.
{"formula": "Pd2ZrSi", "space_group": "Cmcm", "property": "orbital make-up of the electronic states", "method": {"name": "r²SCAN, with Löwdin's projections of the states", "program": "our DFT code", "known_error": "In our tests on 61 crystals, our DFT code and VASP agreed within 0.05 eV on a centre and 1 point on a share nine times in ten, but another choice of orbitals often changes a share by 10 to 60% of itself, and typically moves a centre by 0.1 eV, or by 0.3 for an early metal's d and 0.7 for a metal's p."}, "notes": ["Our DFT code projects the states on free atoms' orbitals, made orthogonal by Löwdin's method, and our own script averages over energy, so counts and shares are approximate.", "A shell's centre is the mean energy of the middle 80% of its filled states, over all its element's atoms, and its marks are the means around their 10% and 90% points. Its count includes its share of the bonds, so a formally empty shell has one too.", "Energies are from the Fermi level, and states are counted down to −12 eV, or −17 for Zr 4d and Si 3p. A shell may have gaps between its marks, so its centre is a mean and needn't be a level. Weight in a distant band can pull a mark far out, and the centre too.", "Densities of states are of both spins, and are converged to about 5%, except beside narrow peaks and in dips. Those at the Fermi level are averaged over about 0.1 eV, so beside a steep edge they take in its tail.", "The rest of the states lies in shells that aren't named, such as most elements' outer s, or in no orbital, as between the atoms. Most metals' empty p shells aren't projected on, so their neighbours' counts and shares take in part of that weight."], "values": {"filled_shells": {"Pd 4d": {"electrons_per_atom": 9.2, "centre_eV": -3.99, "lower_mark_eV": -5.7, "upper_mark_eV": -2.2}, "Zr 4d": {"electrons_per_atom": 2.9, "centre_eV": -2.57, "lower_mark_eV": -6.2, "upper_mark_eV": -0.4}, "Si 3p": {"electrons_per_atom": 3.0, "centre_eV": -4.0, "lower_mark_eV": -6.3, "upper_mark_eV": -0.7}}, "states_at_the_fermi_level_per_eV_per_atom": 0.57, "mean_states_per_eV_per_atom_in_ranges_from_the_fermi_level": {"−1.5 to 0 eV": 0.46, "−0.3 to 0 eV": 0.46, "0 to 0.3 eV": 0.62, "0 to 1.5 eV": 0.55}, "shares_at_the_fermi_level_percent": {"Zr 4d": 42, "Pd 4d": 28, "Si 3p": 20, "the rest": 10}, "states_at_the_fermi_level_per_eV_per_atom_of_its_element": {"Pd 4d": 0.32, "Zr 4d": 0.97, "Si 3p": 0.46}}, "structure": {"cell": {"a": 3.832, "b": 9.651, "c": 6.938}, "sites": [["Pd", "8f", 0, 0.1405, 0.0514], ["Zr", "4c", 0, 0.4407, 0.25], ["Si", "4c", 0, 0.7257, 0.25]], "relaxed_in": "r²SCAN", "starting_structure": "a guess, made by putting other elements into a known structure and scaling its cell"}, "ground_state": {"method": "r²SCAN", "program": "our DFT code", "energy_above_hull_meV_per_atom": 63, "magnetic_order": "none"}, "notes_on_the_results": {"notes": ["Within 1.5 eV of the Fermi level the density of states, per eV and atom and averaged over about 0.1 eV, is highest (0.77) at the upper end of that range. Within 1.5 eV of the Fermi level it is lowest (0.24) at +0.85 eV."]}, "run_times": {"this_property": ["Our DFT code, r²SCAN single point with density of states (8 atoms, 500 k-points, 3,240-point k-mesh for the density of states): 21 s on 16 vCPUs (AMD EPYC)."]}}